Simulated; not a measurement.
{"material": "R-3m Sb₂Te₃(0001) on P-3m1 SnS₂(0001)", "family": "junctions of semiconductors and insulators", "design": {"substrate": "SnS2", "film": "Sb2Te3", "fit": 1}, "method": "One abrupt interface between two stoichiometric slabs in vacuum, at 0 K, with the film strained to the substrate. Indices are on the axes of each space group's standard setting. Each crystal was relaxed beforehand in r²SCAN+rVV10 in VASP. The learned potential PET-MAD ranked its faces and endings, and with D3 chose the arrangement, and but for magnetic metals and some other magnets set the film's thinning and inner displacements and each slab's far face, which DFT holds as they are. r²SCAN+rVV10 in our DFT code (PAW, 480 eV, dipole correction) relaxed up to 6 Å on each side of the interface, and the same atoms of each slab alone, for up to three pairs of endings. The values are those of the pair with the highest work of separation less the cost of its two cuts, which is the potential's less what the bare slabs gain in DFT. Band edges are those of the unstrained bulk crystals in HSE06, plus any spin–orbit shift, lined up by the atoms' potentials in each slab's middle, and followed to the interface along any field there. The spin–orbit shifts of Sb₂Te₃ are HSE06's own, on that build. They're how far the whole zone's edges move, against the mean potential, when the coupling is turned on. The spin–orbit shifts of SnS₂ are from r²SCAN in VASP.", "check_against_measurements": {"summary": "The valence offsets were compared with published measurements on 103 pairs, whatever face was measured, and the conduction offsets on 40, many of them derived from measured gaps. They were 0.91 and 0.93 eV off (root mean square). Half of the valence offsets were within 0.38 eV, but 19 missed by over 1 eV, and the worst by 3.9 eV. Sorted afterwards, those with a face that is said to be made neutral by a partly filled plane, or with a warning of a field, did no better than predicting no change, and those with a gap of over 6 eV were about 1.2 eV off. The work and the dipole are unchecked. About a fifth of the library was added after this comparison: most of its magnets, ordered alloys and semimetals, every crystal of over 24 atoms, and those with Pr, Nd or a noble gas.", "properties": {"valence offset": {"bar": "missed, with a mean error in a change of 0.92 eV, against a bar of 0.35 and 1.76 for predicting no change", "least_change_taken_as_resolved": "0.95 eV"}, "conduction offset": {"bar": "missed, with a mean error in a change of 0.70 eV, against a bar of 0.35 and 1.42 for predicting no change", "least_change_taken_as_resolved": "0.95 eV"}}}, "known_limit": "Our DFT code often warns that a k-mesh, which is shifted off Γ, lacks the crystal's symmetry. For 107 bulk crystals with that warning, the HSE06 gaps were within 0.1 eV of VASP's. Its effect on the slabs is untested.", "warnings": ["Nothing tests how far the two crystals would react in time, or whether this interface could be grown. Other faces, endings or oxygen contents can give very different values."], "caution": "Some of these results are doubtful; see the notes after them.", "substrate": {"formula": "SnS2", "space_group": "P-3m1", "lattice_lengths_A": [3.664, 3.664, 5.928], "face": "(0001)", "cells_in_the_ending": 1, "outer_planes_before_relaxing": "S, Sn at 1.5 Å, S at 2.9 Å", "on_the_relaxed_bare_face": "each element's outermost atom lies at a depth of 0.0 Å for S and 1.5 Å for Sn", "hse06_gap_eV": 2.27, "r2scan_rvv10_gap_without_spin_orbit_coupling_eV": 1.69, "spin_orbit_coupling_included": true, "bare_ionisation_energy_eV": 7.31, "bare_electron_affinity_eV": 5.04}, "film": {"formula": "Sb2Te3", "space_group": "R-3m", "lattice_lengths_A": [4.282, 4.282, 31.137], "face": "(0001)", "cells_in_the_ending": 1, "outer_planes_before_relaxing": "Te, Sb at 1.7 Å", "on_the_relaxed_bare_face": "each element's outermost atom lies at a depth of 0.0 Å for Te and 1.7 Å for Sb", "note": "The lattice lengths are the unstrained crystal's, and the bare levels the strained film's.", "hse06_gap_eV": null, "r2scan_rvv10_gap_without_spin_orbit_coupling_eV": 0.32, "spin_orbit_coupling_included": true, "bare_ionisation_energy_eV": null, "bare_electron_affinity_eV": null}, "fit": "3 cells of Sb₂Te₃(0001) on 4 of SnS₂(0001), with [1-100] along [11-20], in 46.5 Å² and 93 atoms; the film is strained by −1.2% and −1.2% in the plane and +1.3% along its normal", "values": {"valence_offset_eV": null, "conduction_offset_eV": null, "work_of_separation_J_per_m2": 0.24, "shortest_distance_across_A": 3.58, "interface_dipole_eV": -0.53, "alignment": null}, "standard_errors": {"valence_offset_eV": null, "conduction_offset_eV": null, "interface_dipole_eV": 0.2}, "definitions": {"valence_offset_eV": "The film's valence edge less the substrate's.", "conduction_offset_eV": "The film's conduction edge less the substrate's.", "work_of_separation_J_per_m2": "The energy to part the interface into two relaxed slabs, with the film still strained.", "shortest_distance_across_A": "The shortest distance between an atom of the substrate and one of the film.", "interface_dipole_eV": "How far joining raises the film's levels against the substrate's, from where a common vacuum level puts them.", "standard_errors": "Rough allowances for tied endings, a field in a slab, charge in r²SCAN's bands or a semimetal's gap on the k-mesh. They aren't statistical, and leave out the method's own error."}, "search": ["the learned potential PET-MAD, with D3's dispersion, relaxed 32 placings, and has a work of separation of 0.30 J/m² for this one", "SnS₂ ends, before relaxing and in one cell of its face, in S, Sn at 1.5 Å, S at 2.9 Å", "Sb₂Te₃ ends, before relaxing and in one cell of its face, in Te, Sb at 1.7 Å"], "other_endings": [], "bonding": "shortest distance across 3.58 Å (Te–S, the film's atom first); contacts within 1.17 times their covalent radii and 0.7 Å of both atoms' shortest: none", "structure": {"cell_A": [[7.328, 0.0, 0.0], [-3.664, 6.346, 0.0], [0.0, 0.0, 67.2]], "symbols": "S Sn S S Sn S S Sn S S Sn S S Sn S S Sn S S Sn S S Sn S S Sn S S Sn S S Sn S S Sn S S Sn S S Sn S S Sn S S Sn S Te Sb Te Sb Te Te Sb Te Sb Te Te Sb Te Sb Te Te Sb Te Sb Te Te Sb Te Sb Te Te Sb Te Sb Te Te Sb Te Sb Te Te Sb Te Sb Te Te Sb Te Sb Te", "substrate_atoms": 48, "positions_from_the_learned_potential_A": [[1.83, 1.06, 7.37], [0.0, 0.0, 8.83], [-0.0, 2.12, 10.3], [1.83, 1.06, 13.29], [0.0, 0.0, 14.76], [0.0, 2.12, 16.22], [1.83, 1.06, 19.22], [0.0, 0.0, 20.69], [0.0, 2.12, 22.15], [1.83, 1.06, 25.13], [0.01, 0.0, 26.59], [0.0, 2.12, 28.08], [0.0, 4.23, 7.37], [-1.83, 3.18, 8.83], [-1.83, 5.29, 10.3], [0.0, 4.23, 13.29], [-1.83, 3.17, 14.76], [-1.83, 5.29, 16.22], [0.0, 4.23, 19.22], [-1.83, 3.17, 20.69], [-1.83, 5.29, 22.15], [0.0, 4.23, 25.13], [5.5, 3.17, 26.59], [-1.82, 5.27, 28.06], [5.5, 1.06, 7.37], [3.67, 0.0, 8.83], [3.66, 2.12, 10.3], [5.5, 1.06, 13.29], [3.66, 0.0, 14.76], [3.66, 2.12, 16.22], [5.5, 1.06, 19.22], [3.66, 0.0, 20.69], [3.66, 2.12, 22.15], [5.5, 1.07, 25.13], [3.67, 0.0, 26.57], [3.64, 2.11, 28.06], [3.67, 4.23, 7.37], [1.83, 3.18, 8.83], [1.83, 5.29, 10.3], [3.66, 4.23, 13.29], [1.83, 3.17, 14.76], [1.83, 5.29, 16.22], [3.66, 4.23, 19.22], [1.83, 3.17, 20.69], [1.83, 5.29, 22.15], [3.67, 4.23, 25.14], [1.83, 3.18, 26.59], [1.84, 5.31, 28.05], [2.52, 2.22, 59.83], [0.09, 2.22, 58.12], [1.3, 0.1, 56.12], [6.19, 0.1, 54.13], [0.08, 2.22, 52.4], [1.3, 0.1, 49.33], [2.52, 2.22, 47.61], [0.08, 2.22, 45.61], [1.3, 0.1, 43.61], [6.19, 0.1, 41.89], [0.08, 2.22, 38.82], [1.3, 0.1, 37.1], [2.53, 2.22, 35.12], [0.08, 2.22, 33.12], [1.28, 0.14, 31.4], [-1.14, 4.33, 59.83], [3.75, 4.33, 58.12], [4.96, 2.22, 56.12], [2.52, 2.22, 54.13], [3.74, 4.33, 52.4], [4.96, 2.22, 49.33], [-1.14, 4.33, 47.61], [3.74, 4.33, 45.61], [4.96, 2.22, 43.61], [2.52, 2.22, 41.89], [3.74, 4.33, 38.82], [4.96, 2.22, 37.1], [-1.15, 4.35, 35.12], [3.74, 4.34, 33.1], [5.0, 2.22, 31.4], [6.19, 0.1, 59.83], [3.75, 0.1, 58.12], [1.3, 4.33, 56.12], [-1.14, 4.33, 54.13], [3.74, 0.1, 52.4], [1.3, 4.33, 49.33], [6.19, 0.1, 47.61], [3.74, 0.1, 45.61], [1.3, 4.33, 43.61], [-1.14, 4.33, 41.89], [3.74, 0.1, 38.82], [1.3, 4.33, 37.1], [6.18, 0.09, 35.12], [3.74, 0.11, 33.1], [1.28, 4.3, 31.41]], "relaxed_positions_A": [[1.83, 1.06, 7.37], [0.0, 0.0, 8.83], [-0.0, 2.12, 10.3], [1.83, 1.06, 13.29], [0.0, 0.0, 14.76], [0.0, 2.12, 16.22], [1.83, 1.06, 19.22], [0.0, 0.0, 20.69], [0.0, 2.12, 22.15], [1.83, 1.06, 25.13], [0.01, 0.0, 26.59], [0.0, 2.12, 28.07], [0.0, 4.23, 7.37], [-1.83, 3.18, 8.83], [-1.83, 5.29, 10.3], [0.0, 4.23, 13.29], [-1.83, 3.17, 14.76], [-1.83, 5.29, 16.22], [0.0, 4.23, 19.22], [-1.83, 3.17, 20.69], [-1.83, 5.29, 22.15], [0.0, 4.23, 25.13], [5.5, 3.17, 26.59], [-1.82, 5.27, 28.05], [5.5, 1.06, 7.37], [3.67, 0.0, 8.83], [3.66, 2.12, 10.3], [5.5, 1.06, 13.29], [3.66, 0.0, 14.76], [3.66, 2.12, 16.22], [5.5, 1.06, 19.22], [3.66, 0.0, 20.69], [3.66, 2.12, 22.15], [5.5, 1.07, 25.13], [3.66, 0.0, 26.58], [3.64, 2.11, 28.06], [3.67, 4.23, 7.37], [1.83, 3.18, 8.83], [1.83, 5.29, 10.3], [3.66, 4.23, 13.29], [1.83, 3.17, 14.76], [1.83, 5.29, 16.22], [3.66, 4.23, 19.22], [1.83, 3.17, 20.69], [1.83, 5.29, 22.15], [3.66, 4.23, 25.13], [1.83, 3.18, 26.59], [1.84, 5.31, 28.05], [2.52, 2.22, 59.88], [0.08, 2.22, 58.16], [1.3, 0.1, 56.16], [6.18, 0.1, 54.17], [0.08, 2.22, 52.45], [1.3, 0.1, 49.38], [2.52, 2.22, 47.66], [0.08, 2.22, 45.66], [1.3, 0.1, 43.66], [6.18, 0.1, 41.94], [0.08, 2.22, 38.87], [1.3, 0.1, 37.14], [2.53, 2.22, 35.15], [0.08, 2.22, 33.15], [1.28, 0.13, 31.43], [-1.14, 4.33, 59.88], [3.75, 4.33, 58.16], [4.96, 2.22, 56.16], [2.52, 2.22, 54.17], [3.74, 4.33, 52.45], [4.96, 2.22, 49.38], [-1.14, 4.33, 47.66], [3.74, 4.33, 45.66], [4.96, 2.22, 43.66], [2.52, 2.22, 41.94], [3.74, 4.33, 38.87], [4.96, 2.22, 37.14], [-1.15, 4.34, 35.15], [3.74, 4.33, 33.14], [5.0, 2.22, 31.43], [6.19, 0.1, 59.88], [3.75, 0.1, 58.16], [1.3, 4.33, 56.16], [-1.14, 4.33, 54.17], [3.74, 0.1, 52.45], [1.3, 4.33, 49.38], [6.18, 0.1, 47.66], [3.74, 0.1, 45.66], [1.3, 4.33, 43.66], [-1.14, 4.33, 41.94], [3.74, 0.1, 38.87], [1.3, 4.33, 37.14], [6.18, 0.09, 35.15], [3.74, 0.1, 33.13], [1.28, 4.3, 31.44]], "largest_force_eV_per_A": 0.017}, "notes_on_the_results": {"warnings": ["Over the whole zone, and with spin–orbit coupling, HSE06 leaves Sb₂Te₃ next to no gap, so it has no band edges to line up."], "why_null": "Values of hse06_gap_eV, bare_ionisation_energy_eV, bare_electron_affinity_eV, valence_offset_eV, conduction_offset_eV and alignment that aren't known to be sound are left out."}, "run_times": ["structure search with the learned potential PET-MAD and D3 (93 atoms): 125 s on 16 vCPUs (AMD EPYC).", "r²SCAN+rVV10 potentials and edges of a bulk crystal in our DFT code, 2 runs (3 to 5 atoms): 4 to 5 s each on 16 vCPUs (AMD EPYC).", "HSE06 band edges of a bulk crystal in our DFT code, 2 runs (3 to 5 atoms): 7 to 10 s each on 16 vCPUs (AMD EPYC, Intel Xeon).", "r²SCAN+rVV10 relaxation of a slab in our DFT code, 3 runs (45 to 93 atoms): 31 to 282 s each on 16 vCPUs (AMD EPYC, Intel Xeon).", "r²SCAN+rVV10 single point of a slab in our DFT code, 3 runs (45 to 93 atoms): 20 to 141 s each on 16 vCPUs (AMD EPYC, Intel Xeon).", "HSE06 band edges of SnS₂, at listed points and over the zone, in our DFT code (3 atoms): 11 s on 16 vCPUs (AMD EPYC).", "HSE06 band edges of Sb₂Te₃, at listed points and over the zone, in our DFT code (5 atoms): 10 s on 16 vCPUs (AMD EPYC).", "HSE06 band edges of Sb₂Te₃ over the zone, without and with spin–orbit coupling, each started from r²SCAN, in our DFT code (5 atoms): 398 s on 16 vCPUs (Intel Xeon)."]}